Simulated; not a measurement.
{"material": "amorphous La₃₇Si₃₄Al₁₉Ta₁₀ oxide", "family": "silicate, aluminate and oxynitride glasses", "design": {"Al": 19, "Mg": 0, "Sr": 0, "La": 37, "Y": 0, "Sc": 0, "Ta": 10, "Ti": 0, "nitrogen": 0}, "nominal_atomic_percent": {"La": 13.36, "Si": 12.27, "Al": 6.86, "Ta": 3.61, "O": 63.9}, "method": "One small cell of this glass, which a learned potential quenched from the melt. r²SCAN in the DFT code relaxed the atoms without spin, in a cell whose volume the potential had set, and HSE06 was run on the result. A gap lies between a cell's highest filled and lowest empty levels at Γ, so tail and defect states count. The formation energy is from the elements' crystals and O₂ and N₂ molecules, with no correction. The quench is many orders of magnitude faster than any real melt's, and the glass has no hydrogen or pores, so a deposited film may be denser or lighter. This composition may crystallise or unmix when it is really melted.", "check_against_measurements": "None of these values has been checked against measurements.", "atoms_in_the_cell": {"Al": 5, "La": 12, "O": 53, "Si": 10, "Ta": 3}, "shows_crystalline_order": false, "formation_energy_ev_per_atom": -3.325, "r2scan_gap_ev": 4.567, "hse06_gap_ev": 5.73, "relaxation": {"converged": true, "steps": 10, "energy_change_ev": -0.262, "largest_force_left_ev_per_angstrom": 0.047}, "structure_from_the_learned_potential": {"cubic_cell_side_angstrom": 10.642, "positions_angstrom": {"Al": [[3.869, 9.841, 3.225], [1.519, 5.511, 4.634], [6.467, 9.521, 4.864], [3.945, 0.373, 0.32], [9.483, 1.588, 4.358]], "La": [[1.733, 7.967, 9.295], [6.517, 1.3, 2.106], [6.831, 3.904, 5.528], [2.691, 4.913, 0.503], [4.16, 6.154, 6.595], [1.662, 0.833, 6.072], [9.563, 9.503, 2.284], [5.117, 2.163, 8.389], [9.098, 7.766, 5.582], [6.369, 6.785, 2.663], [7.317, 8.918, 9.559], [1.577, 1.913, 2.184]], "O": [[0.198, 8.356, 3.877], [3.012, 2.296, 4.541], [8.603, 0.096, 8.347], [6.35, 6.164, 9.043], [0.448, 1.078, 3.957], [7.072, 1.824, 6.936], [10.605, 4.135, 8.024], [3.555, 6.937, 0.07], [9.315, 2.238, 9.838], [3.125, 1.399, 9.848], [6.174, 5.288, 0.975], [1.27, 3.055, 10.541], [4.785, 5.272, 4.307], [5.68, 9.867, 8.314], [8.887, 7.341, 1.405], [4.552, 4.24, 9.743], [8.363, 10.425, 0.423], [5.173, 8.874, 5.871], [3.553, 8.254, 7.753], [0.793, 9.02, 6.265], [9.509, 1.303, 6.107], [5.758, 2.833, 3.711], [5.867, 8.255, 0.669], [1.933, 4.698, 6.136], [9.914, 4.971, 2.131], [8.402, 0.68, 3.328], [4.001, 8.277, 2.385], [5.032, 3.957, 6.885], [8.153, 4.768, 7.548], [6.559, 6.332, 6.34], [2.251, 7.079, 4.979], [3.435, 0.415, 2.011], [3.477, 9.383, 10.574], [5.518, 10.347, 3.634], [7.539, 8.4, 3.981], [9.181, 3.3, 4.099], [7.968, 5.572, 3.954], [10.414, 5.638, 4.661], [5.566, 0.922, 0.096], [2.191, 4.655, 3.268], [8.376, 7.421, 7.865], [9.25, 5.296, 10.319], [10.343, 9.108, 9.66], [0.286, 0.4, 0.942], [7.744, 10.011, 5.988], [2.117, 5.653, 8.553], [2.243, 2.957, 8.012], [3.752, 3.183, 1.846], [0.788, 0.961, 8.746], [0.748, 6.55, 0.512], [2.551, 9.69, 4.389], [3.693, 0.273, 7.052], [7.065, 3.689, 9.621]], "Si": [[1.493, 8.528, 4.871], [8.207, 0.666, 6.876], [1.525, 4.434, 7.676], [4.252, 8.199, 0.76], [9.385, 4.852, 3.663], [5.993, 4.866, 10.088], [4.51, 9.499, 7.25], [1.776, 2.097, 9.35], [9.887, 6.146, 0.953], [7.345, 6.188, 7.728]], "Ta": [[3.969, 3.626, 3.66], [9.01, 3.907, 9.134], [9.916, 0.292, 9.923]]}}, "structure_relaxed_by_dft": {"cubic_cell_side_angstrom": 10.642, "positions_angstrom": {"Al": [[3.858, 9.791, 3.2], [1.527, 5.482, 4.62], [6.489, 9.633, 4.77], [3.953, 0.286, 0.292], [9.398, 1.582, 4.316]], "La": [[1.8, 7.96, 9.224], [6.448, 1.461, 2.067], [6.86, 3.943, 5.589], [2.714, 4.902, 0.671], [4.155, 6.181, 6.569], [1.546, 0.834, 6.075], [9.544, 9.565, 2.346], [5.069, 2.125, 8.319], [8.972, 7.706, 5.6], [6.412, 6.762, 2.637], [7.128, 9.122, 9.563], [1.613, 1.849, 2.256]], "O": [[0.094, 8.373, 4.024], [2.857, 2.246, 4.467], [8.639, 0.138, 8.324], [6.268, 6.083, 9.074], [0.312, 0.948, 3.879], [7.087, 1.886, 6.965], [0.006, 4.142, 8.057], [3.613, 6.845, 0.048], [9.388, 2.283, 9.865], [3.166, 1.333, 9.818], [6.172, 5.186, 1.019], [1.394, 3.042, 10.612], [4.793, 5.266, 4.311], [5.632, 10.072, 8.16], [8.9, 7.36, 1.424], [4.544, 4.11, 9.834], [8.42, 10.434, 0.393], [5.165, 8.965, 5.746], [3.633, 8.296, 7.694], [0.91, 9.079, 6.35], [9.484, 1.353, 6.071], [5.721, 2.738, 3.919], [5.876, 8.17, 0.663], [1.948, 4.603, 6.093], [9.95, 5.017, 2.158], [8.265, 0.698, 3.329], [4.008, 8.215, 2.368], [5.001, 3.936, 6.848], [8.176, 4.848, 7.599], [6.561, 6.371, 6.39], [2.202, 7.067, 5.016], [3.401, 0.351, 1.966], [3.501, 9.294, 10.539], [5.506, 10.374, 3.513], [7.555, 8.454, 3.949], [9.162, 3.297, 4.019], [8.008, 5.618, 4.0], [10.427, 5.586, 4.705], [5.621, 0.686, 0.111], [2.234, 4.663, 3.246], [8.246, 7.522, 7.971], [9.271, 5.316, 10.351], [10.476, 9.159, 9.562], [0.313, 0.382, 0.92], [7.722, 10.073, 5.966], [2.175, 5.701, 8.421], [2.321, 2.995, 8.062], [3.907, 3.147, 1.953], [0.805, 1.03, 8.731], [0.769, 6.571, 0.528], [2.501, 9.658, 4.331], [3.613, 0.298, 6.912], [7.096, 3.652, 9.657]], "Si": [[1.464, 8.529, 4.919], [8.199, 0.709, 6.873], [1.556, 4.423, 7.656], [4.262, 8.126, 0.75], [9.401, 4.861, 3.675], [5.976, 4.78, 10.12], [4.49, 9.572, 7.118], [1.828, 2.108, 9.373], [9.914, 6.186, 0.979], [7.308, 6.226, 7.819]], "Ta": [[3.993, 3.565, 3.757], [9.03, 3.927, 9.171], [9.96, 0.26, 9.92]]}}, "run_times": ["a learned potential's quench at 7 K/ps in LAMMPS, 4 melts to a run, 4 runs (399 to 402 atoms): 2,248 to 4,025 s each on 4 vCPUs (AMD EPYC).", "a learned potential's quench of 6 small cells in LAMMPS (83 atoms): 232 s on 4 vCPUs (AMD EPYC).", "r²SCAN relaxation, 6 runs (78 to 83 atoms): 27 to 136 s each on 16 vCPUs (AMD EPYC, Intel Xeon).", "r²SCAN single point, 6 runs (78 to 83 atoms): 7 to 18 s each on 16 vCPUs (AMD EPYC, Intel Xeon).", "HSE06 single point, 6 runs (78 to 83 atoms): 13 to 80 s each on 16 vCPUs (AMD EPYC, Intel Xeon)."]}